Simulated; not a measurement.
{"subject": "Diffusion of N along the coincidence interface of Rh(111) with Si-terminated 3C-SiC(111)", "series": ["Solutes and the host's own atoms diffusing along the coincidence interface of Rh(111) with Si-terminated 3C-SiC(111), in which the moving element changes", "Diffusion of N along interfaces of Rh (fcc), in which the liner or cap changes"], "method": "Plane-wave PAW r²SCAN, at a cutoff of 510 eV, with no spin–orbit coupling, zero-point energy, tunnelling or entropy. The periodic cell has 156 sites and one defect, 9.3 Å from its images. Its size is fixed, as are the atoms at its second interface, 15.2 Å away through the Rh and 10.2 Å on the other side. The perfect crystal's cell has 108 sites, and meshes that are about as dense. A learned potential proposed the defect's forms and the hops between them, some of several atoms at once, from 4.5 Å into the Rh, where heights are negative, to 1.0 Å beyond the interface. The guest wasn't tried on the sites of the SiC or inside that, where it may lie lower. An optimiser of ours then relaxed on r²SCAN's forces the forms that might be lowest, and the forms and saddles of the lowest routes, aiming at 0.03 eV/Å, on 6 k-points and with a Gaussian smearing of 0.25 eV. Those runs had no spin. Hops in which atoms pass from site to site in a ring round the cell were left out. Each relaxed hop was traced from end to end, in steps that move no atom by more than about 1 Å, so a short one may have no points but its ends and its top. No frequencies were calculated. Each energy is a single point on 33 k-points, with a search for lower electronic states, extrapolated from a smearing of 0.15 eV. There the program solves a few k-points and interpolates to the rest, and the search's trials take a coarser mesh. The other methods are such single points on r²SCAN's deciding structures, on 33 k-points, scaled to their own volume of Rh: PBEsol (480 eV, lengths × 0.9943) and RPBE (480 eV, lengths × 1.0142). Lengths, charges and moments are r²SCAN's. A route is a chain of hops that carries N on without end, at least partly along the named direction, and its migration barrier is its highest point over that defect's lowest form. Each activation energy counts from the lowest state in its own cell, so where the interface binds the mover it can have a higher one than the crystal and still carry more. An activation energy adds the cost of forming that defect from the lowest state of N in the same cell, with the host's atoms taken from or given to the perfect crystal. N was made to travel only as an interstitial.", "known_errors": "In random cases without a gap, a second search, twice as hard and on another potential, changed the easiest direction's value by 0.03 eV on average (2% of the mean value), and by over 0.1 eV in 4 of 32, and the other direction's by 0.02 eV on average (1% of the mean value), and by over 0.1 eV in 3 of 32. In tests, mostly of metals' grain boundaries, a new search in a cell of about twice the area changed the easiest direction's value by 0.15 eV on average (8% of the mean value), and by over 0.1 eV in 7 of 12, and the other direction's by 0.13 eV on average (6% of the mean value), and by over 0.1 eV in 3 of 11. One ordered boundary or interface at 0 K isn't a real one, which is more disordered and has many routes.", "lab_check": "This sort missed its lab check, of activation energies along wires' interfaces. Differences between liners or caps were off by 0.39 eV, or 128% of their measured size. Real liners and caps are often amorphous, and ours are crystals.", "clean_interface": {"method": "r²SCAN", "surface_cells_of_wire_and_partner": [4, 3], "angle_between_their_shortest_lattice_vectors_deg": 30.0, "wire_strain_percent": 0, "partner_principal_strains_percent": [0.7, 0.7], "wire_thickness_A": 15.2, "partner_thickness_A": 10.2, "wire_atoms_in_a_full_layer": 12, "wire_atoms_added_at_the_interface": 0, "wires_outer_layers": [{"atoms": 12, "spacing_from_the_partners_first_layer_A": 2.18}], "pairs_across_the_interface": {"Rh-C": {"shortest_A": 2.6, "within_2.62_A": {"pairs_per_nm2": 4.0, "mean_A": 2.6}}, "Rh-Si": {"shortest_A": 2.37, "within_3.04_A": {"pairs_per_nm2": 24.0, "mean_A": 2.56}}}, "work_of_separation_J_m2": 4.39, "work_of_parting_one_layer_within_the_wire_J_m2": 3.78, "found_by": "learned potentials' searches over translations and the number of the wire's atoms, with the lowest forms relaxed in r²SCAN. The orientation and termination were chosen, and the interface was kept sharp."}, "in_the_perfect_crystal": [{"defect": "N on a site", "searched": {"PET-MAD": {"starts": 5, "forms": 2}, "r²SCAN": {"forms": 2}}, "forms": [{"form": "A", "N": {"neighbours_A": {"Rh": [1.96, 1.97, 1.97, 1.97, 1.97]}, "next_atom_beyond_those_A": 3.33, "Voronoi_volume_A3": 10.8, "from_the_nearest_Rh_site_A": 1.89, "Bader_charge_e": -0.85}, "over_the_lowest_form_eV": {"r²SCAN": 0.0}}], "lowest_form_over_the_lowest_state_of_N_here_eV": {"r²SCAN": 0.94, "PBEsol": 1.16, "RPBE": 0.86}}, {"defect": "N as an interstitial", "searched": {"PET-MAD": {"starts": 23, "forms": 2, "paths": 8}, "r²SCAN": {"forms": 2, "paths": 1}}, "forms": [{"form": "A", "N": {"neighbours_A": {"Rh": [2.0, 2.0, 2.0, 2.0, 2.0, 2.0]}, "next_atom_beyond_those_A": 3.35, "Voronoi_volume_A3": 8.0, "Bader_charge_e": -0.91}, "over_the_lowest_form_eV": {"r²SCAN": 0.0}}, {"form": "B", "N": {"neighbours_A": {"Rh": [1.86, 1.86, 1.86, 1.86]}, "next_atom_beyond_those_A": 3.18, "Voronoi_volume_A3": 9.7, "Bader_charge_e": -0.79}, "over_the_lowest_form_eV": {"r²SCAN": 0.11}}], "lowest_form_over_the_lowest_state_of_N_here_eV": {"r²SCAN": 0.0, "PBEsol": 0.0, "RPBE": 0.0}, "main_hops": [{"hop": 1, "between_forms": ["A", "B"], "atoms_that_move_A": [["N", 1.64]], "N_at_the_top": {"neighbours_A": {"Rh": [1.82, 1.82, 1.82]}, "next_atom_beyond_those_A": 2.45, "Voronoi_volume_A3": 9.1, "Bader_charge_e": -0.81}, "top_over_its_two_ends_eV": {"r²SCAN": [1.24, 1.13]}, "top_over_the_lowest_form_eV": {"r²SCAN": 1.24}}], "lowest_route_in_any_direction": {"hops_in_a_repeat": 2, "repeat_A": 2.69, "highest_hop": 1, "migration_barrier_eV": {"r²SCAN": 1.24, "PBEsol": 1.4, "RPBE": 1.13}}}], "at_the_interface": [{"defect": "N on a site", "searched": {"PET-MAD": {"starts": 20, "forms": 10}, "r²SCAN": {"forms": 3}}, "forms": [{"form": "A", "N": {"height_A": -0.5, "neighbours_A": {"Si": [1.75], "Rh": [1.91, 1.96]}, "next_atom_beyond_those_A": 2.79, "Voronoi_volume_A3": 13.3, "from_the_nearest_Rh_site_A": 1.22, "Bader_charge_e": -1.3}, "over_the_lowest_form_eV": {"r²SCAN": 0.0}}, {"form": "B", "N": {"height_A": -0.56, "neighbours_A": {"Si": [1.75], "Rh": [1.93, 2.21, 2.28]}, "next_atom_beyond_those_A": 2.88, "Voronoi_volume_A3": 13.0, "from_the_nearest_Rh_site_A": 1.1, "Bader_charge_e": -1.36}, "over_the_lowest_form_eV": {"r²SCAN": 0.05}}], "lowest_form_over_the_lowest_state_of_N_here_eV": {"r²SCAN": 1.15, "PBEsol": 1.31, "RPBE": 1.06}}, {"defect": "N as an interstitial", "searched": {"PET-MAD": {"starts": 80, "forms": 21, "paths": 383}, "r²SCAN": {"forms": 10, "paths": 11, "further_tops_looked_at": 9}}, "forms": [{"form": "A", "N": {"height_A": -2.4, "neighbours_A": {"Rh": [1.88, 1.89, 1.9, 1.9]}, "next_atom_beyond_those_A": 2.98, "Voronoi_volume_A3": 9.8, "Bader_charge_e": -0.8}, "over_the_lowest_form_eV": {"r²SCAN": 0.0}}, {"form": "B", "N": {"height_A": -0.3, "neighbours_A": {"Si": [1.74], "Rh": [1.87, 1.91, 1.96]}, "next_atom_beyond_those_A": 2.69, "Voronoi_volume_A3": 9.6, "Bader_charge_e": -1.27}, "over_the_lowest_form_eV": {"r²SCAN": 0.05}}, {"form": "C", "N": {"height_A": -2.05, "neighbours_A": {"Rh": [1.92, 1.96, 1.96, 2.02, 2.05, 2.39]}, "next_atom_beyond_those_A": 3.04, "Voronoi_volume_A3": 8.7, "Bader_charge_e": -0.89}, "over_the_lowest_form_eV": {"r²SCAN": 0.57}}, {"form": "D", "N": {"height_A": -1.7, "neighbours_A": {"Rh": [1.85, 1.86, 1.86, 1.86]}, "next_atom_beyond_those_A": 3.15, "Voronoi_volume_A3": 9.7, "Bader_charge_e": -0.79}, "over_the_lowest_form_eV": {"r²SCAN": 0.71}}], "lowest_form_over_the_lowest_state_of_N_here_eV": {"r²SCAN": 0.0, "PBEsol": 0.0, "RPBE": 0.0}, "main_hops": [{"hop": 1, "between_forms": ["C", "A"], "atoms_that_move_A": [["N", 1.26]], "N_at_the_top": {"height_A": -2.16, "neighbours_A": {"Rh": [1.85, 1.88, 1.89]}, "next_atom_beyond_those_A": 2.3, "Voronoi_volume_A3": 9.5, "Bader_charge_e": -0.84}, "top_over_its_two_ends_eV": {"r²SCAN": [0.22, 0.79]}, "top_over_the_lowest_form_eV": {"r²SCAN": 0.79}}, {"hop": 2, "between_forms": ["C", "D"], "atoms_that_move_A": [["N", 1.92]], "N_at_the_top": {"height_A": -2.19, "neighbours_A": {"Rh": [1.85, 1.86, 1.9, 2.23, 2.33]}, "next_atom_beyond_those_A": 2.79, "Voronoi_volume_A3": 9.4, "Bader_charge_e": -0.84}, "top_over_its_two_ends_eV": {"r²SCAN": [1.16, 1.01]}, "top_over_the_lowest_form_eV": {"r²SCAN": 1.72}}], "lowest_route_along_[-101]": {"hops_in_a_repeat": 5, "repeat_A": {"[-101]": 2.69, "[1-21]": 4.66}, "highest_hop": 2, "migration_barrier_eV": {"r²SCAN": 1.72, "PBEsol": 1.66, "RPBE": 1.58}}, "lowest_route_along_[1-21]": {"hops_in_a_repeat": 5, "repeat_A": {"[-101]": 2.69, "[1-21]": 4.66}, "highest_hop": 2, "migration_barrier_eV": {"r²SCAN": 1.72, "PBEsol": 1.66, "RPBE": 1.58}}}], "result": {"in the perfect crystal": {"carried_in_r²SCAN_by": "N as an interstitial", "activation_energy_eV": {"r²SCAN": 1.24, "PBEsol": 1.4, "RPBE": 1.13}}, "along [-101]": {"carried_in_r²SCAN_by": "N as an interstitial", "activation_energy_eV": {"r²SCAN": 1.72, "PBEsol": 1.66, "RPBE": 1.58}}, "along [1-21]": {"carried_in_r²SCAN_by": "N as an interstitial", "activation_energy_eV": {"r²SCAN": 1.72, "PBEsol": 1.66, "RPBE": 1.58}}, "segregation_energy_eV_negative_if_bound": {"r²SCAN": -1.06, "PBEsol": -0.84, "RPBE": -0.94}, "easiest_top_over_the_lowest_state_in_the_perfect_crystal_eV": {"r²SCAN": 0.67, "PBEsol": 0.82, "RPBE": 0.64}, "easiest_direction_less_the_perfect_crystal_eV": {"r²SCAN": 0.49, "PBEsol": 0.26, "RPBE": 0.45}, "agreement": "The methods agree on the sign. In r²SCAN, PBEsol and RPBE the activation energy is higher along the interface. They span 0.23 eV, or 47% of the largest.", "with_the_segregation_energy_counted": {"about": "That difference plus the segregation energy is the change in the activation energy of the flux of N, while it's dilute and in equilibrium with the perfect crystal. A strongly bound one soon fills its sites, and then gains less.", "easiest_direction_less_the_perfect_crystal_eV": {"r²SCAN": -0.57, "PBEsol": -0.57, "RPBE": -0.49}, "agreement": "The methods agree on the sign. In r²SCAN, PBEsol and RPBE that flux has a lower activation energy along the interface. They span 0.08 eV, or 14% of the largest."}, "log10_rates": {"about": "The common logarithm of (kT/h) exp(−E/kT), per second, with that activation energy as E. The prefactor is assumed, and entropies and correlation are left out, so it may be off by a few powers of ten.", "at_100_C": {"easiest direction": {"r²SCAN": -10.3, "PBEsol": -9.5, "RPBE": -8.4, "spread": 1.9}, "perfect crystal": {"r²SCAN": -3.9, "PBEsol": -6.0, "RPBE": -2.4, "spread": 3.6}}, "at_400_C": {"easiest direction": {"r²SCAN": 0.3, "PBEsol": 0.7, "RPBE": 1.3, "spread": 1.0}, "perfect crystal": {"r²SCAN": 3.9, "PBEsol": 2.7, "RPBE": 4.7, "spread": 2.0}}}}, "structures": {"of": "N as an interstitial, at the interface, relaxed in r²SCAN", "cell_A": [[8.0618, 4.6545, 0.0], [-8.0618, 4.6545, 0.0], [0.0, 0.0, 25.4217]], "interface_at_z_A": 12.71, "symbols": "Rh Rh Rh Rh Si Si Si C C C Rh Rh Rh Rh Si Si Si C C C Rh Rh Rh Rh Si Si Si C C C Rh Rh Rh Rh Rh Rh Rh Rh Rh Rh Rh Rh Rh Rh Rh Rh Rh Rh Rh Rh Rh Rh Rh Rh Si Si Si C C C Si Si Si C C C Si Si Si C C C Rh Rh Rh Rh Rh Rh Rh Rh Rh Rh Rh Rh Rh Rh Rh Rh Rh Rh Rh Rh Rh Rh Rh Rh Si Si Si C C C Si Si Si C C C Si Si Si C C C Rh Rh Rh Rh Rh Rh Rh Rh Rh Rh Rh Rh Rh Rh Rh Rh Rh Rh Rh Rh Rh Rh Rh Rh Si Si Si C C C Si Si Si C C C Si Si Si C C C N", "lowest_form_A": [[0.89, 4.65, 23.93], [2.23, 2.31, 23.86], [-0.44, 2.33, 23.86], [0.88, 0.01, 23.86], [2.69, 1.55, 21.38], [2.68, 4.65, 21.38], [-0.0, 3.11, 21.38], [3.58, 3.1, 22.02], [0.89, 1.55, 22.0], [0.89, 4.65, 21.87], [-1.8, 9.31, 23.93], [-0.46, 6.97, 23.86], [-3.12, 6.98, 23.86], [-1.8, 4.66, 23.86], [-0.0, 6.2, 21.38], [-0.01, 9.3, 21.38], [-2.69, 7.76, 21.38], [0.89, 7.76, 22.02], [-1.8, 6.2, 22.0], [-1.8, 9.31, 21.87], [3.58, 9.31, 23.93], [4.92, 6.97, 23.86], [2.25, 6.98, 23.86], [3.57, 4.66, 23.86], [5.37, 6.2, 21.38], [5.37, 9.3, 21.38], [2.68, 7.76, 21.38], [6.27, 7.76, 22.02], [3.58, 6.2, 22.0], [3.58, 9.31, 21.87], [2.25, 3.88, 0.65], [3.57, 1.56, 0.65], [0.89, 1.55, 0.59], [-0.46, 3.87, 0.65], [3.58, 3.1, 2.84], [4.92, 0.78, 2.81], [2.23, 0.78, 2.81], [0.89, 3.1, 2.81], [-0.45, 2.32, 5.01], [-1.8, 4.66, 5.01], [0.89, 4.66, 5.01], [2.23, 2.33, 5.01], [0.89, 1.53, 7.19], [-0.46, 3.89, 7.18], [2.23, 3.88, 7.17], [3.58, 1.56, 7.2], [2.26, 0.77, 9.4], [0.88, 3.01, 9.38], [3.6, 3.1, 9.38], [4.91, 0.77, 9.4], [0.89, 4.66, 12.2], [2.26, 2.3, 11.61], [-0.46, 2.33, 11.61], [-1.83, 4.66, 11.61], [2.66, 1.6, 13.82], [-2.64, 4.65, 13.82], [-0.04, 3.04, 13.86], [3.58, 3.1, 14.52], [0.9, 1.54, 14.52], [0.89, 4.65, 14.44], [0.89, 4.65, 16.34], [3.58, 3.1, 16.38], [0.89, 1.55, 16.38], [4.47, 1.54, 16.98], [-0.89, 4.65, 16.98], [1.78, 3.11, 16.98], [1.78, 3.11, 18.87], [4.47, 1.54, 18.87], [-0.89, 4.65, 18.87], [-2.68, 4.65, 19.48], [-0.01, 3.09, 19.48], [2.68, 1.56, 19.48], [-0.44, 8.53, 0.65], [0.89, 6.22, 0.65], [-1.8, 6.21, 0.59], [-3.15, 8.52, 0.65], [0.89, 7.76, 2.84], [2.24, 5.43, 2.81], [-0.45, 5.43, 2.81], [-1.79, 7.76, 2.81], [-3.15, 6.99, 5.0], [-4.48, 9.32, 5.01], [-1.8, 9.31, 5.01], [-0.46, 6.99, 5.01], [-1.82, 6.22, 7.19], [-3.14, 8.55, 7.2], [-0.46, 8.53, 7.2], [0.9, 6.21, 7.18], [-0.53, 5.5, 9.38], [-1.81, 7.78, 9.4], [0.89, 7.79, 9.38], [2.33, 5.47, 9.38], [-1.8, 9.31, 11.71], [-0.45, 6.99, 11.61], [-3.13, 7.0, 11.59], [-4.48, 9.31, 11.61], [-0.04, 6.27, 13.86], [-5.31, 9.31, 13.86], [-2.72, 7.71, 13.81], [0.89, 7.76, 14.52], [-1.8, 6.21, 14.52], [-1.8, 9.31, 14.36], [-1.8, 9.31, 16.32], [0.89, 7.76, 16.38], [-1.8, 6.2, 16.39], [1.78, 6.2, 16.98], [-3.58, 9.31, 16.98], [-0.91, 7.77, 16.98], [-0.9, 7.76, 18.87], [1.78, 6.2, 18.87], [-3.58, 9.31, 18.87], [-5.36, 9.31, 19.48], [-2.7, 7.74, 19.48], [-0.01, 6.22, 19.48], [4.94, 8.53, 0.65], [6.26, 6.22, 0.65], [3.58, 6.21, 0.59], [2.23, 8.52, 0.65], [6.27, 7.76, 2.84], [7.61, 5.43, 2.81], [4.92, 5.43, 2.81], [3.58, 7.76, 2.81], [2.24, 6.98, 5.01], [0.89, 9.3, 5.0], [3.58, 9.31, 5.01], [4.93, 6.99, 5.0], [3.6, 6.22, 7.19], [2.23, 8.54, 7.2], [4.92, 8.54, 7.2], [6.28, 6.21, 7.2], [4.95, 5.43, 9.4], [3.58, 7.78, 9.39], [6.25, 7.75, 9.38], [7.6, 5.41, 9.4], [3.58, 9.31, 11.66], [4.93, 6.97, 11.59], [2.25, 7.02, 11.61], [0.87, 9.31, 11.59], [5.34, 6.25, 13.81], [0.05, 9.31, 13.81], [2.66, 7.71, 13.82], [6.26, 7.76, 14.52], [3.58, 6.21, 14.52], [3.58, 9.31, 14.37], [3.58, 9.31, 16.33], [6.26, 7.76, 16.38], [3.58, 6.21, 16.38], [7.16, 6.19, 16.98], [1.8, 9.31, 16.98], [4.47, 7.77, 16.98], [4.47, 7.76, 18.87], [7.16, 6.2, 18.87], [1.8, 9.31, 18.87], [0.01, 9.31, 19.48], [2.68, 7.74, 19.48], [5.36, 6.22, 19.48], [0.89, 4.66, 10.32]], "top_of_the_easiest_route_A": [[0.89, 4.65, 23.93], [2.23, 2.31, 23.86], [-0.44, 2.33, 23.86], [0.88, 0.01, 23.86], [2.69, 1.55, 21.38], [2.68, 4.65, 21.38], [-0.0, 3.11, 21.38], [3.58, 3.1, 22.02], [0.89, 1.55, 22.0], [0.89, 4.65, 21.87], [-1.8, 9.31, 23.93], [-0.46, 6.97, 23.86], [-3.12, 6.98, 23.86], [-1.8, 4.66, 23.86], [0.0, 6.2, 21.38], [-0.01, 9.3, 21.38], [-2.69, 7.76, 21.38], [0.89, 7.76, 22.02], [-1.8, 6.2, 22.0], [-1.8, 9.31, 21.87], [3.58, 9.31, 23.93], [4.92, 6.97, 23.86], [2.25, 6.98, 23.86], [3.57, 4.66, 23.86], [5.37, 6.2, 21.38], [5.37, 9.3, 21.38], [2.68, 7.76, 21.38], [6.27, 7.76, 22.02], [3.58, 6.2, 22.0], [3.58, 9.31, 21.87], [2.26, 3.9, 0.65], [3.59, 1.59, 0.65], [0.9, 1.58, 0.59], [-0.45, 3.89, 0.65], [3.61, 3.15, 2.84], [4.95, 0.83, 2.81], [2.26, 0.83, 2.82], [0.92, 3.15, 2.81], [-0.41, 2.4, 5.02], [-1.75, 4.73, 5.01], [0.93, 4.71, 4.99], [2.28, 2.4, 5.02], [0.95, 1.64, 7.22], [-0.4, 3.98, 7.2], [2.28, 3.97, 7.19], [3.64, 1.66, 7.22], [2.37, 0.95, 9.48], [0.94, 3.26, 9.38], [3.64, 3.27, 9.37], [4.98, 0.91, 9.43], [0.96, 4.93, 11.7], [2.34, 2.66, 11.62], [-0.4, 2.62, 11.56], [-1.74, 4.88, 11.6], [2.66, 1.54, 13.82], [-2.66, 4.59, 13.81], [-0.07, 3.02, 13.81], [3.54, 3.06, 14.51], [0.84, 1.45, 14.42], [0.86, 4.59, 14.38], [0.86, 4.61, 16.32], [3.55, 3.06, 16.38], [0.87, 1.48, 16.34], [4.44, 1.5, 16.98], [-0.91, 4.61, 16.97], [1.74, 3.05, 16.95], [1.76, 3.07, 18.86], [4.46, 1.52, 18.87], [-0.91, 4.63, 18.86], [-2.69, 4.63, 19.48], [-0.02, 3.07, 19.48], [2.66, 1.54, 19.48], [-0.43, 8.56, 0.65], [0.9, 6.25, 0.65], [-1.78, 6.23, 0.59], [-3.14, 8.55, 0.65], [0.92, 7.81, 2.84], [2.26, 5.48, 2.81], [-0.43, 5.48, 2.81], [-1.77, 7.81, 2.81], [-3.1, 7.06, 5.01], [-4.44, 9.39, 5.01], [-1.76, 9.39, 5.01], [-0.42, 7.05, 5.0], [-1.75, 6.3, 7.22], [-3.09, 8.65, 7.2], [-0.42, 8.63, 7.16], [0.95, 6.27, 7.16], [-0.39, 5.54, 9.4], [-1.77, 7.9, 9.38], [0.86, 7.78, 9.27], [2.28, 5.55, 9.39], [-1.75, 9.56, 11.75], [-0.42, 7.21, 11.66], [-3.07, 7.26, 11.56], [-4.44, 9.58, 11.6], [-0.08, 6.18, 13.8], [-5.37, 9.25, 13.79], [-2.76, 7.65, 13.83], [0.85, 7.64, 14.57], [-1.84, 6.15, 14.52], [-1.9, 9.24, 14.45], [-1.85, 9.26, 16.37], [0.87, 7.68, 16.42], [-1.82, 6.16, 16.38], [1.76, 6.14, 17.0], [-3.62, 9.27, 16.99], [-0.94, 7.72, 17.0], [-0.92, 7.74, 18.88], [1.77, 6.16, 18.88], [-3.6, 9.28, 18.88], [-5.38, 9.28, 19.48], [-2.72, 7.72, 19.48], [-0.02, 6.19, 19.48], [4.95, 8.56, 0.65], [6.28, 6.25, 0.65], [3.59, 6.23, 0.59], [2.24, 8.55, 0.65], [6.3, 7.81, 2.85], [7.64, 5.48, 2.81], [4.95, 5.48, 2.81], [3.61, 7.81, 2.82], [2.28, 7.05, 5.01], [0.94, 9.39, 5.01], [3.62, 9.39, 5.02], [4.96, 7.06, 5.02], [3.63, 6.3, 7.22], [2.29, 8.63, 7.17], [4.97, 8.64, 7.19], [6.32, 6.3, 7.21], [5.01, 5.58, 9.42], [3.68, 7.88, 9.35], [6.32, 7.91, 9.37], [7.66, 5.55, 9.44], [3.71, 9.6, 11.92], [4.99, 7.22, 11.59], [2.28, 7.33, 11.55], [0.96, 9.8, 12.18], [5.3, 6.19, 13.78], [-0.12, 9.11, 14.0], [2.61, 7.67, 13.84], [6.23, 7.69, 14.5], [3.54, 6.15, 14.5], [3.55, 9.24, 14.39], [3.56, 9.27, 16.33], [6.24, 7.71, 16.37], [3.55, 6.16, 16.37], [7.14, 6.15, 16.96], [1.78, 9.26, 16.97], [4.45, 7.72, 16.97], [4.46, 7.74, 18.87], [7.15, 6.17, 18.86], [1.78, 9.28, 18.87], [-0.0, 9.28, 19.48], [2.66, 7.72, 19.48], [5.35, 6.19, 19.48], [1.32, -0.24, 10.52]]}, "run_times": ["search for forms and paths on the learned potential PET-MAD, 23 runs (108 to 157 atoms): 2 to 3,112 s each on 8 vCPUs (AMD EPYC, AMD EPYC 9755, Intel Xeon).", "search for forms and paths on the learned potential PET-MAD, 2 runs (108 to 157 atoms): 20 to 3,662 s each on 16 vCPUs (AMD EPYC, Intel Xeon 6975P-C).", "r²SCAN relaxations of forms, paths and saddles in the DFT code, 34 runs (108 to 157 atoms): 55 to 4,690 s each on 8 vCPUs (AMD EPYC, Intel Xeon).", "r²SCAN single point, with a search for lower electronic states, in the DFT code, 7 runs (108 to 156 atoms): 38 to 57 s each on one H100.", "PBEsol stresses of the perfect crystal, for its lattice, in the DFT code (1 atoms): 6 s on 16 vCPUs (AMD EPYC).", "PBEsol single point, with a search for lower electronic states, in the DFT code, 6 runs (108 to 157 atoms): 25 to 42 s each on one H100.", "RPBE stresses of the perfect crystal, for its lattice, in the DFT code (1 atoms): 5 s on 16 vCPUs (AMD EPYC).", "RPBE single point, with a search for lower electronic states, in the DFT code, 6 runs (108 to 157 atoms): 29 to 46 s each on one H100.", "r²SCAN single point, with a search for lower electronic states, in the DFT code, 7 runs (156 to 157 atoms): 695 to 1,433 s each on 16 vCPUs (AMD EPYC, Intel Xeon, Intel Xeon 6975P-C).", "PBEsol single point, with a search for lower electronic states, in the DFT code, 3 runs (109 to 156 atoms): 154 to 414 s each on 16 vCPUs (AMD EPYC).", "RPBE single point, with a search for lower electronic states, in the DFT code, 3 runs (109 to 156 atoms): 165 to 713 s each on 16 vCPUs (AMD EPYC, Intel Xeon).", "force constants on the learned potential PET-MAD, from which DFT's optimiser starts (108 atoms): 39 s on 8 vCPUs (AMD EPYC 9755).", "r²SCAN relaxations of forms, paths and saddles in the DFT code (108 atoms): 15 s on one H100.", "PBEsol single point, with a search for lower electronic states, in the DFT code (108 atoms): 21 s on one H200.", "RPBE single point, with a search for lower electronic states, in the DFT code (108 atoms): 22 s on one H200."]}